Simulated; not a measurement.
{"material": "I4/mmm WSi₂(001) on Cccm SrGa₂Te₄(010)", "family": "metals on semiconductors and insulators", "design": {"substrate": "SrGa2Te4", "film": "WSi2", "fit": 1}, "method": "One abrupt interface between two stoichiometric slabs in vacuum, at 0 K, with the film strained to the substrate. Indices are on the axes of each space group's standard setting. Each crystal was relaxed beforehand in r²SCAN+rVV10 in VASP. The learned potential PET-MAD ranked its faces and endings, and with D3 chose the arrangement, and but for magnetic metals and some other magnets set the film's thinning and inner displacements and each slab's far face, which DFT holds as they are. r²SCAN+rVV10 in our DFT code (PAW, 480 eV, dipole correction) relaxed up to 6 Å on each side of the interface, and the same atoms of each slab alone, for up to three pairs of endings. The values are those of the pair with the highest work of separation less the cost of its two cuts, which is the potential's less what the bare slabs gain in DFT. Band edges are those of the unstrained bulk crystals in HSE06, plus any spin–orbit shift from r²SCAN in VASP, lined up by the atoms' potentials in each slab's middle, and followed to the interface along any field there.", "check_against_measurements": {"summary": "The barriers were compared with published measurements on 249 pairs, whatever face was measured and with a pair's two barriers related by its measured gap, and were 0.45 eV off for electrons and 0.53 for holes (root mean square), with the largest misses on wide gaps. Their differences between two substrates under one metal beat predicting none, though for electrons only narrowly without the gaps of over 5 eV, but those between two metals on one substrate didn't: they were 0.44 eV off against 0.38, though 70% of those measured at 0.2 eV or more had the right sign. The works were compared with those of 62 pairs, mostly from liquid drops on ceramics or glass and then raised by 28% (the median by which the solid metals' calculated surface energies exceed their liquids' measured surface tensions), and were 0.76 J/m² too high on average, most of all on nitrides, SiC and diamond, and their differences were worse than predicting none (1.04 against 0.54 J/m²). The dipole is unchecked. Where two metals' barriers were calculated to differ by 0.65 eV or more, the measured difference was typically a third of that, so a ranking of metals is the calculation's, and may not hold in real contacts. The 25 electron barriers that were calculated at 0.6 eV or less, with 1.5 eV or more for holes, were 0.5 eV too low on average. About a fifth of the library was added after this comparison: most of its magnets, ordered alloys and semimetals, every crystal of over 24 atoms, and those with Pr, Nd or a noble gas. Eleven electron barriers with those metals, seven of them Cr's, were then 0.77 eV off, or 0.43 without Cr on BN, which was 2.2 eV too low. Three more were stopped unfinished.", "properties": {"electron barrier": {"bar": "missed, with an error in a change of substrate of 0.63 eV, against a bar of 0.40 and 1.31 for predicting no change", "least_change_taken_as_resolved": "0.65 eV"}, "hole barrier": {"bar": "missed, with an error in a change of substrate of 0.80 eV, against a bar of 0.40 and 1.71 for predicting no change", "least_change_taken_as_resolved": "0.8 eV"}}, "failed": {"a barrier's change between two metals on one substrate": "an error of 0.44 eV, against a bar of 0.40 and 0.38 for predicting no change", "work of separation": "an error in a change of 1.04 J/m², against a bar of 0.45 and 0.54 for predicting no change"}}, "known_limit": "Against measurements of liquid metals on crystals with a gap, this method's works of separation did worse than predicting no change. They are those of ideal, clean faces, and can be many times the measured ones, above all on diamond, SiC and nitrides. Our DFT code often warns that a k-mesh, which is shifted off Γ, lacks the crystal's symmetry. For 107 bulk crystals with that warning, the HSE06 gaps were within 0.1 eV of VASP's. Its effect on the slabs is untested.", "warnings": ["Nothing tests how far the two crystals would react in time, or whether this interface could be grown. Other faces, endings or oxygen contents can give very different values."], "caution": "Some of these results are doubtful; see the notes after them.", "substrate": {"formula": "SrGa2Te4", "space_group": "Cccm", "lattice_lengths_A": [6.724, 11.68, 11.715], "face": "(010)", "cells_in_the_ending": 1, "outer_planes_before_relaxing": "Sr, Te₂ at 0.9 Å, Ga₄Te₄ at 2.9 Å (the cut goes through a plane of Sr₂, and leaves it partly filled, with Sr)", "on_the_relaxed_bare_face": "each element's outermost atom lies at a depth of 0.0 Å for Sr, 0.2 Å for Te and 2.1 Å for Ga", "hse06_gap_eV": 0.85, "r2scan_rvv10_gap_without_spin_orbit_coupling_eV": 0.66, "spin_orbit_coupling_included": true, "bare_ionisation_energy_eV": 4.14, "bare_electron_affinity_eV": 3.3}, "film": {"formula": "WSi2", "space_group": "I4/mmm", "lattice_lengths_A": [3.204, 3.204, 7.795], "face": "(001)", "cells_in_the_ending": 1, "outer_planes_before_relaxing": "Si, W at 1.3 Å, Si at 2.6 Å", "on_the_relaxed_bare_face": "each element's outermost atom lies at a depth of 0.0 Å for Si and 1.2 Å for W", "note": "The lattice lengths are the unstrained crystal's, and the bare levels the strained film's.", "bare_work_function_eV": 4.6}, "fit": "15 cells of WSi₂(001) on 2 of SrGa₂Te₄(010), with [410] along [100], in 157.5 Å² and 247 atoms; the film is strained by +3.0% and −0.6% in the plane and −0.2% along its normal", "values": {"electron_barrier_eV": 0.12, "hole_barrier_eV": 0.72, "work_of_separation_J_per_m2": 0.58, "shortest_distance_across_A": 2.78, "interface_dipole_eV": 1.18}, "standard_errors": {"electron_barrier_eV": 0.2, "hole_barrier_eV": 0.2, "interface_dipole_eV": 0.2}, "definitions": {"electron_barrier_eV": "The substrate's conduction edge less the Fermi level.", "hole_barrier_eV": "The Fermi level less the substrate's valence edge.", "work_of_separation_J_per_m2": "The energy to part the interface into two relaxed slabs, with the film still strained.", "shortest_distance_across_A": "The shortest distance between an atom of the substrate and one of the film.", "interface_dipole_eV": "How far joining raises the film's levels against the substrate's, from where a common vacuum level puts them.", "standard_errors": "Rough allowances for tied endings, a field in a slab, charge in r²SCAN's bands or a semimetal's gap on the k-mesh. They aren't statistical, and leave out the method's own error."}, "search": ["the learned potential PET-MAD, with D3's dispersion, relaxed 32 placings, and has a work of separation of 0.62 J/m² for this one", "SrGa₂Te₄ ends, before relaxing and in one cell of its face, in Sr, Te₂ at 0.9 Å, Ga₄Te₄ at 2.9 Å (the cut goes through a plane of Sr₂, and leaves it partly filled, with Sr)", "WSi₂ ends, before relaxing and in one cell of its face, in Si, W at 1.3 Å, Si at 2.6 Å"], "other_endings": [], "bonding": "shortest distance across 2.78 Å (Si–Te, the film's atom first); contacts within 1.17 times their covalent radii and 0.7 Å of both atoms' shortest: Si–Te 1.3 per nm² at 2.78–2.79 Å, Si–Sr 4.4 per nm² at 3.07–3.54 Å, W–Sr 1.3 per nm² at 3.58–3.62 Å", "structure": {"cell_A": [[-13.447, 0.0, 0.0], [-6.724, -11.715, 0.0], [0.0, 0.0, 48.0]], "symbols": "Sr Te Te Ga Ga Te Te Te Te Ga Ga Te Te Sr Sr Te Te Ga Ga Te Te Te Te Ga Ga Te Te Sr Sr Te Te Ga Ga Te Te Te Te Ga Ga Te Te Sr Sr Te Te Ga Ga Te Te Te Te Ga Ga Te Te Sr Sr Te Te Ga Ga Te Te Te Te Ga Ga Te Te Sr Sr Te Te Ga Ga Te Te Te Te Ga Ga Te Te Sr Sr Te Te Ga Ga Te Te Te Te Ga Ga Te Te Sr Sr Te Te Ga Ga Te Te Te Te Ga Ga Te Te Sr Si W Si Si W Si Si W Si Si W Si Si W Si Si W Si Si W Si Si W Si Si W Si Si W Si Si W Si Si W Si Si W Si Si W Si Si W Si Si W Si Si W Si Si W Si Si W Si Si W Si Si W Si Si W Si Si W Si Si W Si Si W Si Si W Si Si W Si Si W Si Si W Si Si W Si Si W Si Si W Si Si W Si Si W Si Si W Si Si W Si Si W Si Si W Si Si W Si Si W Si Si W Si Si W Si Si W Si Si W Si Si W Si", "substrate_atoms": 112, "positions_from_the_learned_potential_A": [[-13.44, -2.94, 6.77], [-1.48, -0.01, 6.91], [-11.97, -5.87, 6.91], [-9.96, -11.62, 8.88], [-10.21, -5.96, 8.88], [-11.64, -1.95, 9.1], [-11.66, -9.64, 8.9], [-8.52, -3.91, 9.1], [-8.51, -7.94, 8.89], [-13.35, -11.6, 9.07], [-6.82, -5.98, 9.07], [-8.4, -11.7, 11.01], [-11.77, -5.87, 11.01], [-10.09, -2.93, 11.89], [-10.09, -8.79, 11.89], [-4.97, 0.0, 12.78], [-8.48, -5.86, 12.78], [-0.01, 0.0, 14.72], [-13.44, -5.86, 14.72], [-8.4, -2.04, 14.81], [-8.4, -9.67, 14.81], [-11.77, -3.82, 14.81], [-11.77, -7.9, 14.81], [-3.35, 0.0, 14.9], [-10.09, -5.86, 14.9], [-5.12, 0.0, 16.84], [-8.33, -5.86, 16.84], [-13.45, -2.93, 17.73], [-13.45, -8.79, 17.73], [-1.61, 0.0, 18.62], [-11.84, -5.86, 18.62], [-3.37, 0.0, 20.56], [-10.08, -5.86, 20.56], [-11.77, -2.04, 20.65], [-11.77, -9.67, 20.65], [-8.4, -3.82, 20.65], [-8.4, -7.9, 20.65], [-6.72, 0.0, 20.74], [-6.73, -5.86, 20.74], [-1.76, 0.0, 22.68], [-11.69, -5.86, 22.68], [-10.09, -2.93, 23.57], [-10.09, -8.79, 23.57], [-5.03, -0.03, 24.51], [-8.41, -5.84, 24.52], [-0.12, -0.05, 26.37], [-13.32, -5.82, 26.38], [-8.59, -2.12, 26.57], [-8.54, -9.72, 26.42], [-11.72, -3.78, 26.61], [-11.63, -7.87, 26.43], [-3.4, -0.1, 26.61], [-10.04, -5.78, 26.62], [-5.33, -0.3, 28.48], [-8.12, -5.58, 28.5], [-13.48, -9.06, 28.77], [-6.72, -2.94, 6.77], [-8.2, -0.01, 6.91], [-5.24, -5.87, 6.91], [-16.68, -11.62, 8.88], [-3.48, -5.96, 8.88], [-4.92, -1.95, 9.1], [-18.38, -9.64, 8.9], [-15.25, -3.91, 9.1], [-15.23, -7.94, 8.89], [-20.08, -11.6, 9.07], [-13.54, -5.98, 9.07], [-15.12, -11.7, 11.01], [-5.05, -5.87, 11.01], [-3.36, -2.93, 11.89], [-16.81, -8.79, 11.89], [-11.69, 0.0, 12.78], [-15.2, -5.86, 12.78], [-6.73, 0.0, 14.72], [-6.72, -5.86, 14.72], [-1.68, -2.04, 14.81], [-15.13, -9.67, 14.81], [-5.04, -3.82, 14.81], [-5.04, -7.9, 14.81], [-10.08, 0.0, 14.9], [-3.37, -5.86, 14.9], [-11.84, 0.0, 16.84], [-15.05, -5.86, 16.84], [-6.72, -2.93, 17.73], [-6.72, -8.79, 17.73], [-8.33, 0.0, 18.62], [-5.12, -5.86, 18.62], [-10.09, 0.0, 20.56], [-16.8, -5.86, 20.56], [-5.04, -2.04, 20.65], [-18.49, -9.67, 20.65], [-15.13, -3.82, 20.65], [-15.13, -7.9, 20.65], [-13.44, 0.0, 20.74], [-13.45, -5.86, 20.74], [-8.48, 0.0, 22.68], [-4.97, -5.86, 22.68], [-3.36, -2.93, 23.57], [-16.81, -8.79, 23.57], [-11.81, -0.01, 24.43], [-15.08, -5.86, 24.44], [-6.93, -0.15, 26.3], [-6.51, -5.74, 26.32], [-1.72, -2.09, 26.61], [-15.3, -9.78, 26.33], [-4.87, -3.75, 26.57], [-4.86, -7.81, 26.35], [-10.24, -0.11, 26.55], [-16.65, -5.74, 26.56], [-18.74, -11.69, 28.57], [-14.88, -5.93, 28.57], [-6.69, -8.57, 28.78], [-14.8, -7.71, 41.23], [-16.82, -8.88, 39.98], [-14.8, -7.71, 38.73], [-16.82, -8.88, 37.43], [-14.8, -7.71, 36.15], [-16.82, -8.88, 34.86], [-14.8, -7.71, 33.59], [-16.82, -8.88, 32.27], [-14.85, -7.64, 31.14], [-13.9, -4.59, 41.23], [-15.92, -5.76, 39.98], [-13.9, -4.59, 38.73], [-15.92, -5.76, 37.43], [-13.91, -4.59, 36.15], [-15.93, -5.76, 34.87], [-13.89, -4.58, 33.57], [-15.95, -5.75, 32.36], [-13.96, -4.63, 31.08], [-13.0, -1.46, 41.23], [-1.58, -2.64, 39.98], [-13.01, -1.46, 38.73], [-1.58, -2.63, 37.43], [-13.01, -1.46, 36.15], [-1.58, -2.64, 34.86], [-13.02, -1.47, 33.57], [-1.59, -2.64, 32.28], [-12.95, -1.42, 31.08], [-11.66, -8.49, 41.23], [-13.68, -9.66, 39.98], [-11.66, -8.49, 38.73], [-13.68, -9.66, 37.43], [-11.66, -8.49, 36.15], [-13.68, -9.66, 34.86], [-11.67, -8.5, 33.56], [-13.68, -9.66, 32.31], [-11.53, -8.46, 31.03], [-10.76, -5.37, 41.23], [-12.78, -6.54, 39.98], [-10.77, -5.37, 38.73], [-12.78, -6.54, 37.43], [-10.77, -5.37, 36.15], [-12.78, -6.54, 34.86], [-10.77, -5.36, 33.56], [-12.78, -6.54, 32.3], [-10.71, -5.38, 31.04], [-9.87, -2.24, 41.23], [-11.89, -3.42, 39.98], [-9.87, -2.25, 38.73], [-11.89, -3.42, 37.43], [-9.87, -2.24, 36.15], [-11.89, -3.41, 34.86], [-9.87, -2.26, 33.57], [-11.88, -3.41, 32.27], [-9.85, -2.24, 31.06], [-15.69, -10.84, 41.23], [-10.99, -0.29, 39.98], [-15.7, -10.84, 38.73], [-10.99, -0.29, 37.43], [-15.7, -10.83, 36.15], [-10.98, -0.29, 34.87], [-15.68, -10.83, 33.55], [-10.96, -0.3, 32.36], [-15.68, -10.85, 31.0], [-8.52, -9.27, 41.23], [-10.54, -10.45, 39.98], [-8.52, -9.27, 38.73], [-10.54, -10.44, 37.43], [-8.53, -9.27, 36.15], [-10.54, -10.44, 34.87], [-8.51, -9.27, 33.56], [-10.55, -10.46, 32.34], [-8.65, -9.3, 31.03], [-7.62, -6.15, 41.23], [-9.65, -7.32, 39.98], [-7.63, -6.15, 38.73], [-9.65, -7.32, 37.43], [-7.63, -6.15, 36.15], [-9.65, -7.32, 34.87], [-7.61, -6.15, 33.59], [-9.63, -7.31, 32.33], [-7.65, -6.14, 31.09], [-6.73, -3.02, 41.23], [-8.75, -4.2, 39.98], [-6.73, -3.03, 38.73], [-8.75, -4.2, 37.43], [-6.73, -3.02, 36.15], [-8.75, -4.2, 34.87], [-6.73, -3.03, 33.57], [-8.75, -4.19, 32.34], [-6.73, -3.03, 31.06], [-12.56, -11.62, 41.23], [-7.85, -1.07, 39.98], [-12.56, -11.62, 38.73], [-7.85, -1.07, 37.43], [-12.56, -11.61, 36.15], [-7.86, -1.07, 34.86], [-12.58, -11.62, 33.58], [-7.85, -1.08, 32.29], [-12.54, -11.61, 31.09], [-4.49, -6.93, 41.23], [-6.51, -8.1, 39.98], [-4.49, -6.93, 38.73], [-6.51, -8.1, 37.43], [-4.49, -6.93, 36.15], [-6.51, -8.1, 34.86], [-4.51, -6.94, 33.55], [-6.51, -8.1, 32.3], [-4.49, -6.91, 31.0], [-3.59, -3.81, 41.23], [-5.61, -4.98, 39.98], [-3.59, -3.81, 38.73], [-5.61, -4.98, 37.43], [-3.6, -3.8, 36.15], [-5.61, -4.98, 34.86], [-3.6, -3.79, 33.57], [-5.62, -4.97, 32.29], [-3.6, -3.81, 31.06], [-2.69, -0.68, 41.23], [-4.71, -1.85, 39.98], [-2.7, -0.68, 38.73], [-4.72, -1.85, 37.43], [-2.7, -0.68, 36.15], [-4.72, -1.85, 34.87], [-2.7, -0.69, 33.56], [-4.72, -1.86, 32.33], [-2.75, -0.68, 31.05], [-18.83, -10.05, 41.23], [-7.4, -11.23, 39.98], [-18.83, -10.06, 38.73], [-7.41, -11.23, 37.43], [-18.84, -10.05, 36.15], [-7.41, -11.23, 34.86], [-18.84, -10.06, 33.59], [-7.41, -11.23, 32.3], [-18.79, -10.13, 31.14]], "relaxed_positions_A": [[-13.44, -2.94, 6.77], [-1.48, -0.01, 6.91], [-11.97, -5.87, 6.91], [-9.96, -11.62, 8.88], [-10.21, -5.96, 8.88], [-11.64, -1.95, 9.1], [-11.66, -9.64, 8.9], [-8.52, -3.91, 9.1], [-8.51, -7.94, 8.89], [-13.35, -11.6, 9.07], [-6.82, -5.98, 9.07], [-8.4, -11.7, 11.01], [-11.77, -5.87, 11.01], [-10.09, -2.93, 11.89], [-10.09, -8.79, 11.89], [-4.97, 0.0, 12.78], [-8.48, -5.86, 12.78], [-0.01, 0.0, 14.72], [-13.44, -5.86, 14.72], [-8.4, -2.04, 14.81], [-8.4, -9.67, 14.81], [-11.77, -3.82, 14.81], [-11.77, -7.9, 14.81], [-3.35, 0.0, 14.9], [-10.09, -5.86, 14.9], [-5.12, 0.0, 16.84], [-8.33, -5.86, 16.84], [-13.45, -2.93, 17.73], [-13.45, -8.79, 17.73], [-1.61, 0.0, 18.62], [-11.84, -5.86, 18.62], [-3.37, 0.0, 20.56], [-10.08, -5.86, 20.56], [-11.77, -2.04, 20.65], [-11.77, -9.67, 20.65], [-8.4, -3.82, 20.65], [-8.4, -7.9, 20.65], [-6.72, 0.0, 20.74], [-6.73, -5.86, 20.74], [-1.76, 0.0, 22.68], [-11.69, -5.86, 22.68], [-10.09, -2.93, 23.57], [-10.09, -8.79, 23.57], [-5.02, -0.03, 24.48], [-8.43, -5.83, 24.48], [-0.09, -0.1, 26.39], [-13.35, -5.77, 26.4], [-8.55, -2.1, 26.6], [-8.48, -9.74, 26.4], [-11.71, -3.78, 26.65], [-11.69, -7.85, 26.4], [-3.38, -0.08, 26.57], [-10.06, -5.8, 26.58], [-5.25, -0.27, 28.47], [-8.19, -5.61, 28.48], [-13.47, -9.05, 28.81], [-6.72, -2.94, 6.77], [-8.2, -0.01, 6.91], [-5.24, -5.87, 6.91], [-16.68, -11.62, 8.88], [-3.48, -5.96, 8.88], [-4.92, -1.95, 9.1], [-18.38, -9.64, 8.9], [-15.25, -3.91, 9.1], [-15.23, -7.94, 8.89], [-20.08, -11.6, 9.07], [-13.54, -5.98, 9.07], [-15.12, -11.7, 11.01], [-5.05, -5.87, 11.01], [-3.36, -2.93, 11.89], [-16.81, -8.79, 11.89], [-11.69, 0.0, 12.78], [-15.2, -5.86, 12.78], [-6.73, 0.0, 14.72], [-6.72, -5.86, 14.72], [-1.68, -2.04, 14.81], [-15.13, -9.67, 14.81], [-5.04, -3.82, 14.81], [-5.04, -7.9, 14.81], [-10.08, 0.0, 14.9], [-3.37, -5.86, 14.9], [-11.84, 0.0, 16.84], [-15.05, -5.86, 16.84], [-6.72, -2.93, 17.73], [-6.72, -8.79, 17.73], [-8.33, 0.0, 18.62], [-5.12, -5.86, 18.62], [-10.09, 0.0, 20.56], [-16.8, -5.86, 20.56], [-5.04, -2.04, 20.65], [-18.49, -9.67, 20.65], [-15.13, -3.82, 20.65], [-15.13, -7.9, 20.65], [-13.44, 0.0, 20.74], [-13.45, -5.86, 20.74], [-8.48, 0.0, 22.68], [-4.97, -5.86, 22.68], [-3.36, -2.93, 23.57], [-16.81, -8.79, 23.57], [-11.79, -0.02, 24.43], [-15.1, -5.84, 24.44], [-6.87, -0.15, 26.33], [-6.57, -5.73, 26.34], [-1.73, -2.1, 26.64], [-15.23, -9.77, 26.3], [-4.91, -3.77, 26.61], [-4.94, -7.82, 26.31], [-10.18, -0.07, 26.54], [-16.71, -5.79, 26.54], [-18.66, -11.71, 28.56], [-14.95, -5.91, 28.55], [-6.7, -8.57, 28.82], [-14.79, -7.71, 41.3], [-16.81, -8.88, 40.05], [-14.8, -7.71, 38.8], [-16.82, -8.88, 37.5], [-14.8, -7.71, 36.22], [-16.82, -8.88, 34.91], [-14.79, -7.7, 33.66], [-16.82, -8.88, 32.35], [-14.85, -7.69, 31.23], [-13.9, -4.59, 41.3], [-15.92, -5.76, 40.05], [-13.9, -4.59, 38.8], [-15.92, -5.76, 37.5], [-13.9, -4.58, 36.22], [-15.93, -5.76, 34.92], [-13.91, -4.59, 33.62], [-15.96, -5.75, 32.38], [-13.93, -4.62, 31.11], [-13.0, -1.46, 41.3], [-1.57, -2.63, 40.05], [-13.0, -1.46, 38.8], [-1.58, -2.63, 37.5], [-13.01, -1.46, 36.22], [-1.58, -2.63, 34.91], [-13.0, -1.46, 33.62], [-1.57, -2.64, 32.33], [-12.99, -1.43, 31.11], [-11.66, -8.49, 41.3], [-13.68, -9.66, 40.05], [-11.66, -8.49, 38.8], [-13.68, -9.66, 37.5], [-11.66, -8.49, 36.22], [-13.68, -9.66, 34.92], [-11.66, -8.49, 33.61], [-13.67, -9.66, 32.37], [-11.49, -8.43, 31.07], [-10.76, -5.37, 41.3], [-12.78, -6.54, 40.05], [-10.76, -5.37, 38.8], [-12.78, -6.54, 37.5], [-10.77, -5.37, 36.22], [-12.78, -6.53, 34.91], [-10.76, -5.36, 33.61], [-12.78, -6.52, 32.35], [-10.76, -5.39, 31.07], [-9.86, -2.24, 41.3], [-11.88, -3.42, 40.05], [-9.87, -2.24, 38.8], [-11.89, -3.41, 37.5], [-9.87, -2.24, 36.22], [-11.89, -3.42, 34.9], [-9.88, -2.26, 33.63], [-11.9, -3.41, 32.32], [-9.85, -2.26, 31.14], [-15.69, -10.83, 41.3], [-10.99, -0.29, 40.05], [-15.69, -10.84, 38.8], [-10.99, -0.29, 37.5], [-15.7, -10.83, 36.22], [-10.98, -0.29, 34.92], [-15.67, -10.82, 33.59], [-10.95, -0.29, 32.38], [-15.64, -10.8, 30.99], [-8.52, -9.27, 41.3], [-10.54, -10.44, 40.05], [-8.52, -9.27, 38.8], [-10.54, -10.44, 37.5], [-8.52, -9.27, 36.22], [-10.54, -10.44, 34.92], [-8.52, -9.27, 33.61], [-10.56, -10.46, 32.38], [-8.69, -9.34, 31.05], [-7.62, -6.15, 41.3], [-9.64, -7.32, 40.05], [-7.63, -6.15, 38.8], [-9.64, -7.32, 37.5], [-7.63, -6.15, 36.22], [-9.65, -7.32, 34.92], [-7.6, -6.14, 33.65], [-9.63, -7.3, 32.38], [-7.6, -6.16, 31.16], [-6.73, -3.02, 41.3], [-8.75, -4.2, 40.05], [-6.73, -3.03, 38.8], [-8.75, -4.2, 37.5], [-6.73, -3.02, 36.22], [-8.75, -4.2, 34.92], [-6.73, -3.02, 33.6], [-8.74, -4.21, 32.37], [-6.73, -3.02, 31.05], [-12.55, -11.61, 41.3], [-7.85, -1.07, 40.05], [-12.56, -11.62, 38.8], [-7.85, -1.07, 37.5], [-12.56, -11.61, 36.22], [-7.86, -1.07, 34.91], [-12.58, -11.62, 33.65], [-7.85, -1.07, 32.34], [-12.59, -11.6, 31.15], [-4.48, -6.93, 41.3], [-6.51, -8.1, 40.05], [-4.49, -6.93, 38.8], [-6.51, -8.1, 37.5], [-4.49, -6.93, 36.22], [-6.51, -8.1, 34.92], [-4.52, -6.94, 33.59], [-6.52, -8.1, 32.36], [-4.53, -6.95, 30.99], [-3.59, -3.8, 41.3], [-5.61, -4.98, 40.05], [-3.59, -3.81, 38.8], [-5.61, -4.98, 37.5], [-3.59, -3.8, 36.22], [-5.6, -4.97, 34.91], [-3.59, -3.79, 33.63], [-5.61, -4.97, 32.34], [-3.61, -3.78, 31.14], [-2.69, -0.68, 41.3], [-4.71, -1.85, 40.05], [-2.69, -0.68, 38.8], [-4.71, -1.85, 37.5], [-2.7, -0.68, 36.22], [-4.72, -1.85, 34.91], [-2.7, -0.68, 33.61], [-4.72, -1.83, 32.37], [-2.71, -0.66, 31.07], [-18.83, -10.05, 41.3], [-7.4, -11.22, 40.05], [-18.83, -10.05, 38.8], [-7.4, -11.22, 37.5], [-18.83, -10.05, 36.22], [-7.41, -11.23, 34.91], [-18.84, -10.06, 33.66], [-7.41, -11.24, 32.35], [-18.8, -10.07, 31.22]], "largest_force_eV_per_A": 0.051}, "notes_on_the_results": {"warnings": ["SrGa₂Te₄'s bare levels, and so the dipole, are those of its partly filled plane, and may be far from a real surface's. So may the line-up, where the crystals hardly bond.", "The Fermi level has reached r²SCAN's own conduction band, whose carriers hold it back, so the barriers are less sure. The edges are read just behind the relaxed atoms."]}, "run_times": ["structure search with the learned potential PET-MAD and D3 (247 atoms): 434 s on 16 vCPUs (AMD EPYC).", "r²SCAN+rVV10 potentials and edges of a bulk crystal in our DFT code (14 atoms): 12 s on 16 vCPUs (Intel Xeon).", "HSE06 band edges of a bulk crystal in our DFT code (14 atoms): 17 s on 16 vCPUs (AMD EPYC).", "r²SCAN+rVV10 relaxation of a slab in our DFT code, 3 runs (112 to 247 atoms): 145 to 1,557 s each on 16 vCPUs (Intel Xeon).", "r²SCAN+rVV10 single point of a slab in our DFT code, 3 runs (112 to 247 atoms): 56 to 602 s each on 16 vCPUs (Intel Xeon)."]}